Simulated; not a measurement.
{"series": "Reactions of Ni(dmap)2 in the gas: abstraction at C–H", "what_changes": "the other molecule", "about": "These values are gathered from the members' own records, and the series may have further members that aren't given here. A pair of members is compared in the methods that have both. The methods disagree on it if two put it in opposite orders, each by more than any stated margin, and it's otherwise too close to tell if one is within that margin. Signs are counted likewise. A percentage is null where the mean size is within the margin. Agreement between methods doesn't show that they're right.", "quantities": [{"quantity": "the reaction's enthalpy at 298 K, in kJ/mol", "methods_and_checks": ["Single points in def2-TZVPD in PySCF, on ωB97X-D3(BJ) structures (or in a few cases ωB97X-V's) that the learned potential OrbMol-v2 proposed, with harmonic thermal terms. Each is one reaction of free molecules in the gas, which was listed by rule, and the pair may react faster in another way. Against measurements on small molecules, ωB97M-V missed three of our five marks. Its reaction enthalpies are off by 7 kJ/mol on average (8%) in 27 cases with no transition metal, which passed, and by 20 (24%) in 14 with one, which missed. Its 16 rates of abstraction are off threefold on average, which passed. Its 12 other rates are off twentyfold, and their changes between like cases by 106%, which missed. The worst are its only two of transition metals: Ti(NMe2)4 with NH3 is ten million times too slow, for no known reason, and Fe(CO)4 with H2, which changes spin, 20,000 times too fast. Its 20 activation energies are off by 7 kJ/mol (42%), which missed. In that order CCSD(T), which lacks that Ti case, is off by 6%, 16%, elevenfold, eightfold and 21%. Four more cases have no calculated rate. Nearly all the rates are of silanes and germanes, and none is of Mo, W, Ru, Rh or Ir, nor of an exchange between centres, a silylation, an addition to an oxo or a transfer of O."], "members": [{"member": "Ni(dmap)2 + CH3 → Ni(CH3N(CH2)CH2CH(CH3)O)(dmap) + CH4 (dmap is 1-dimethylamino-2-propoxide, C5H12NO)", "note": "Its own record has doubts.", "ωB97M-V": -57.3, "PW6B95-D3(BJ)": -75.0, "PBE0-D3(BJ)": -78.8, "r²SCAN-D4": -86.6}, {"member": "Ni(dmap)2 + CH3 → Ni(CH3N(CH3)CH2C(CH3)O)(dmap) + CH4 (dmap is 1-dimethylamino-2-propoxide, C5H12NO)", "ωB97M-V": -101.2, "PW6B95-D3(BJ)": -110.5, "PBE0-D3(BJ)": -95.7, "r²SCAN-D4": -74.4}, {"member": "Ni(dmap)2 + CH3 → Ni(CH3N(CH3)CH2CH(CH2)O)(dmap) + CH4 (dmap is 1-dimethylamino-2-propoxide, C5H12NO)", "ωB97M-V": -10.7, "PW6B95-D3(BJ)": -14.7, "PBE0-D3(BJ)": -13.0, "r²SCAN-D4": -12.7}, {"member": "Ni(dmap)2 + CH3 → Ni(CH3N(CH3)CHCH(CH3)O)(dmap) + CH4 (dmap is 1-dimethylamino-2-propoxide, C5H12NO)", "note": "Its own record has doubts.", "ωB97M-V": -49.6, "PW6B95-D3(BJ)": -67.0, "PBE0-D3(BJ)": -67.7, "r²SCAN-D4": -77.9}, {"member": "Ni(dmap)2 + H → Ni(CH3N(CH2)CH2CH(CH3)O)(dmap) + H2 (dmap is 1-dimethylamino-2-propoxide, C5H12NO)", "note": "Its own record has doubts.", "ωB97M-V": -49.7, "PW6B95-D3(BJ)": -66.8, "PBE0-D3(BJ)": -67.7, "r²SCAN-D4": -95.4}, {"member": "Ni(dmap)2 + H → Ni(CH3N(CH3)CH2C(CH3)O)(dmap) + H2 (dmap is 1-dimethylamino-2-propoxide, C5H12NO)", "ωB97M-V": -93.6, "PW6B95-D3(BJ)": -102.3, "PBE0-D3(BJ)": -84.5, "r²SCAN-D4": -83.3}, {"member": "Ni(dmap)2 + H → Ni(CH3N(CH3)CH2CH(CH2)O)(dmap) + H2 (dmap is 1-dimethylamino-2-propoxide, C5H12NO)", "note": "Its own record has doubts.", "ωB97M-V": -3.1, "PW6B95-D3(BJ)": -6.5, "PBE0-D3(BJ)": -1.9, "r²SCAN-D4": -21.5}, {"member": "Ni(dmap)2 + H → Ni(CH3N(CH3)CHCH(CH3)O)(dmap) + H2 (dmap is 1-dimethylamino-2-propoxide, C5H12NO)", "note": "Its own record has doubts.", "ωB97M-V": -42.0, "PW6B95-D3(BJ)": -58.8, "PBE0-D3(BJ)": -56.6, "r²SCAN-D4": -86.7}, {"member": "Ni(dmap)2 + OH → Ni(CH3N(CH2)CH2CH(CH3)O)(dmap) + H2O (dmap is 1-dimethylamino-2-propoxide, C5H12NO)", "note": "Its own record has doubts.", "ωB97M-V": -108.2, "PW6B95-D3(BJ)": -122.2, "PBE0-D3(BJ)": -130.6, "r²SCAN-D4": -145.0}, {"member": "Ni(dmap)2 + OH → Ni(CH3N(CH3)CH2C(CH3)O)(dmap) + H2O (dmap is 1-dimethylamino-2-propoxide, C5H12NO)", "ωB97M-V": -152.1, "PW6B95-D3(BJ)": -157.7, "PBE0-D3(BJ)": -147.4, "r²SCAN-D4": -132.9}, {"member": "Ni(dmap)2 + OH → Ni(CH3N(CH3)CH2CH(CH2)O)(dmap) + H2O (dmap is 1-dimethylamino-2-propoxide, C5H12NO)", "note": "Its own record has doubts.", "ωB97M-V": -61.6, "PW6B95-D3(BJ)": -61.9, "PBE0-D3(BJ)": -64.7, "r²SCAN-D4": -71.2}, {"member": "Ni(dmap)2 + OH → Ni(CH3N(CH3)CHCH(CH3)O)(dmap) + H2O (dmap is 1-dimethylamino-2-propoxide, C5H12NO)", "note": "Its own record has doubts.", "ωB97M-V": -100.4, "PW6B95-D3(BJ)": -114.2, "PBE0-D3(BJ)": -119.5, "r²SCAN-D4": -136.3}], "agreement": {"margin": 4.0, "all methods": {"on_each_member's_sign": {"agree": 11, "disagree": 0, "too_close_to_tell": 1}, "on_each_pair's_order": {"agree": 45, "disagree": 13, "too_close_to_tell": 8}}, "PW6B95-D3(BJ) against ωB97M-V": {"on_each_member's_sign": {"agree": 11, "disagree": 0, "too_close_to_tell": 1}, "on_each_pair's_order": {"agree": 60, "disagree": 3, "too_close_to_tell": 3}, "mean_difference": -10.7, "mean_absolute_difference_as_percent_of_the_mean_size": 15.4, "mean_absolute_difference_in_changes_between_members_as_percent_of_their_mean_size": 14.6}, "PBE0-D3(BJ) against ωB97M-V": {"on_each_member's_sign": {"agree": 11, "disagree": 0, "too_close_to_tell": 1}, "on_each_pair's_order": {"agree": 61, "disagree": 1, "too_close_to_tell": 4}, "mean_difference": -8.22, "mean_absolute_difference_as_percent_of_the_mean_size": 16.8, "mean_absolute_difference_in_changes_between_members_as_percent_of_their_mean_size": 27.4}, "r²SCAN-D4 against ωB97M-V": {"on_each_member's_sign": {"agree": 11, "disagree": 0, "too_close_to_tell": 1}, "on_each_pair's_order": {"agree": 45, "disagree": 13, "too_close_to_tell": 8}, "mean_difference": -16.2, "mean_absolute_difference_as_percent_of_the_mean_size": 37.0, "mean_absolute_difference_in_changes_between_members_as_percent_of_their_mean_size": 58.4}}}, {"quantity": "the enthalpy of the fastest path's highest saddle over the free reactants at 298 K, in kJ/mol", "methods_and_checks": ["Single points in def2-TZVPD in PySCF, on ωB97X-D3(BJ) structures (or in a few cases ωB97X-V's) that the learned potential OrbMol-v2 proposed, with harmonic thermal terms. Each is one reaction of free molecules in the gas, which was listed by rule, and the pair may react faster in another way. Against measurements on small molecules, ωB97M-V missed three of our five marks. Its reaction enthalpies are off by 7 kJ/mol on average (8%) in 27 cases with no transition metal, which passed, and by 20 (24%) in 14 with one, which missed. Its 16 rates of abstraction are off threefold on average, which passed. Its 12 other rates are off twentyfold, and their changes between like cases by 106%, which missed. The worst are its only two of transition metals: Ti(NMe2)4 with NH3 is ten million times too slow, for no known reason, and Fe(CO)4 with H2, which changes spin, 20,000 times too fast. Its 20 activation energies are off by 7 kJ/mol (42%), which missed. In that order CCSD(T), which lacks that Ti case, is off by 6%, 16%, elevenfold, eightfold and 21%. Four more cases have no calculated rate. Nearly all the rates are of silanes and germanes, and none is of Mo, W, Ru, Rh or Ir, nor of an exchange between centres, a silylation, an addition to an oxo or a transfer of O."], "members": [{"member": "Ni(dmap)2 + CH3 → Ni(CH3N(CH2)CH2CH(CH3)O)(dmap) + CH4 (dmap is 1-dimethylamino-2-propoxide, C5H12NO)", "note": "Its own record has doubts.", "ωB97M-V": 47.4, "PW6B95-D3(BJ)": 35.8, "PBE0-D3(BJ)": 31.2, "r²SCAN-D4": 25.8}, {"member": "Ni(dmap)2 + CH3 → Ni(CH3N(CH3)CH2C(CH3)O)(dmap) + CH4 (dmap is 1-dimethylamino-2-propoxide, C5H12NO)", "ωB97M-V": 20.2, "PW6B95-D3(BJ)": 9.1, "PBE0-D3(BJ)": 3.8, "r²SCAN-D4": 1.1}, {"member": "Ni(dmap)2 + CH3 → Ni(CH3N(CH3)CH2CH(CH2)O)(dmap) + CH4 (dmap is 1-dimethylamino-2-propoxide, C5H12NO)", "ωB97M-V": 53.3, "PW6B95-D3(BJ)": 44.1, "PBE0-D3(BJ)": 38.9, "r²SCAN-D4": 38.5}, {"member": "Ni(dmap)2 + CH3 → Ni(CH3N(CH3)CHCH(CH3)O)(dmap) + CH4 (dmap is 1-dimethylamino-2-propoxide, C5H12NO)", "note": "Its own record has doubts.", "ωB97M-V": 45.6, "PW6B95-D3(BJ)": 33.8, "PBE0-D3(BJ)": 28.5, "r²SCAN-D4": 25.6}, {"member": "Ni(dmap)2 + H → Ni(CH3N(CH2)CH2CH(CH3)O)(dmap) + H2 (dmap is 1-dimethylamino-2-propoxide, C5H12NO)", "note": "Its own record has doubts.", "ωB97M-V": 29.1, "PW6B95-D3(BJ)": 18.3, "PBE0-D3(BJ)": 14.8, "r²SCAN-D4": -7.9}, {"member": "Ni(dmap)2 + H → Ni(CH3N(CH3)CH2C(CH3)O)(dmap) + H2 (dmap is 1-dimethylamino-2-propoxide, C5H12NO)", "ωB97M-V": 2.5, "PW6B95-D3(BJ)": -7.1, "PBE0-D3(BJ)": -9.6, "r²SCAN-D4": -28.3}, {"member": "Ni(dmap)2 + H → Ni(CH3N(CH3)CH2CH(CH2)O)(dmap) + H2 (dmap is 1-dimethylamino-2-propoxide, C5H12NO)", "note": "Its own record has doubts.", "ωB97M-V": 38.8, "PW6B95-D3(BJ)": 29.3, "PBE0-D3(BJ)": 25.0, "r²SCAN-D4": 6.6}, {"member": "Ni(dmap)2 + H → Ni(CH3N(CH3)CHCH(CH3)O)(dmap) + H2 (dmap is 1-dimethylamino-2-propoxide, C5H12NO)", "note": "Its own record has doubts.", "ωB97M-V": 28.4, "PW6B95-D3(BJ)": 17.1, "PBE0-D3(BJ)": 13.0, "r²SCAN-D4": -6.3}, {"member": "Ni(dmap)2 + OH → Ni(CH3N(CH2)CH2CH(CH3)O)(dmap) + H2O (dmap is 1-dimethylamino-2-propoxide, C5H12NO)", "note": "Its own record has doubts.", "ωB97M-V": -34.0, "PW6B95-D3(BJ)": -58.1, "PBE0-D3(BJ)": -59.6, "r²SCAN-D4": -109.2}, {"member": "Ni(dmap)2 + OH → Ni(CH3N(CH3)CH2CH(CH2)O)(dmap) + H2O (dmap is 1-dimethylamino-2-propoxide, C5H12NO)", "note": "Its own record has doubts.", "ωB97M-V": -19.7, "PW6B95-D3(BJ)": -27.2, "PBE0-D3(BJ)": -33.9, "r²SCAN-D4": -48.0}], "agreement": {"margin": 4.0, "all methods": {"on_each_member's_sign": {"agree": 6, "disagree": 2, "too_close_to_tell": 2}, "on_each_pair's_order": {"agree": 40, "disagree": 2, "too_close_to_tell": 3}}, "PW6B95-D3(BJ) against ωB97M-V": {"on_each_member's_sign": {"agree": 9, "disagree": 0, "too_close_to_tell": 1}, "on_each_pair's_order": {"agree": 43, "disagree": 0, "too_close_to_tell": 2}, "mean_difference": -11.7, "mean_absolute_difference_as_percent_of_the_mean_size": 36.5, "mean_absolute_difference_in_changes_between_members_as_percent_of_their_mean_size": 12.0}, "PBE0-D3(BJ) against ωB97M-V": {"on_each_member's_sign": {"agree": 8, "disagree": 0, "too_close_to_tell": 2}, "on_each_pair's_order": {"agree": 42, "disagree": 0, "too_close_to_tell": 3}, "mean_difference": -15.9, "mean_absolute_difference_as_percent_of_the_mean_size": 50.0, "mean_absolute_difference_in_changes_between_members_as_percent_of_their_mean_size": 10.6}, "r²SCAN-D4 against ωB97M-V": {"on_each_member's_sign": {"agree": 6, "disagree": 2, "too_close_to_tell": 2}, "on_each_pair's_order": {"agree": 41, "disagree": 2, "too_close_to_tell": 2}, "mean_difference": -31.4, "mean_absolute_difference_as_percent_of_the_mean_size": 98.3, "mean_absolute_difference_in_changes_between_members_as_percent_of_their_mean_size": 50.9}}}]}